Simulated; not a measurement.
{"subject": "The ideal tensile strength of the Σ9 (114)[1-10] symmetric tilt boundary of Mo (bcc), with Re in place of Mo", "series": ["Tensile strength of the Σ9 (114)[1-10] symmetric tilt boundary of Mo (bcc) with guests, at 4.7 atoms per nm²", "Tensile strength of grain boundaries of Mo (bcc) with Re"], "method": "Plane-wave PAW DFT in VASP 6.6.1 (our patched build, which its runs name), at 0 K, without vibrations or spin–orbit coupling. A periodic bicrystal is stretched along its boundaries' normal, with its width held at the bulk's and no shear strain, and its atoms are relaxed at each step. The strength is the highest normal stress on that path. r²SCAN, PBEsol and RPBE each have a path of their own, on their own lattice and with their own random shaking. The cell is too small for a crack or a dislocation to start locally, so this is an ideal strength, far above a real one. The cell has 36 sites, is 4.5 Å across at its narrowest, and has two equivalent boundaries about 14 Å apart. Their starting form was proposed by a search on potentials, relaxed by DFT in our DFT code, and scaled to VASP's lattice. Strains count from that clean cell's height. Each boundary has one Re atom for every 0.21 nm², started at the site that was lowest for it in a wider cell, though another may be lower at this coverage. Whether so much would gather there isn't tested. A large guest's path starts compressed, and that of a small one on a site may start stretched. The clean boundary is pulled in the same cell, which may be wider than its smallest repeat, and so weaker. The steps are of 3% strain, until the stress has fallen by a fifth, or for three steps after its highest. Two more, of 1.5% and 0.75%, then start from the highest point so far. Each step's start is shaken by 0.02 Å, and relaxed without symmetry, by an optimiser of ours, to 0.008 eV/Å, or until its stress is 30% under the highest. So a stress that is marked as not fully relaxed shows only where we stopped, and might have fallen to nothing. No test for saddles follows, and the highest point usually lies slightly past an instability. The datasets are Mo_sv and Re, the cutoff is 450 eV, and the Gaussian smearing is 0.15 eV. The bicrystal's mesh is 7×6×1. Stresses are corrected for the basis's own (Pulay) stress, which was found from the bulk's energies, and is +0.2 GPa in r²SCAN. The k-points that are listed for the lattice's runs are counted before the crystal's symmetry reduced them. The paths have no spin. r²SCAN's highest point is also solved from a start with parallel moments on its transition metals, though a rough first run in PBEsol can remove weak ones.", "known_errors": "In our tests, other shaking and a finer k-mesh changed 15 strengths of six boundaries by a median 2%, but one by over 10% (Cu with Bi), and moved Cu's stresses before the peak by up to 9% of its strength, and Al's by about 5%. Merely rerunning an Ir boundary that rearranges changed its strength by up to 12%. Doubling the cell's narrow side lowered the strength of Mo's Σ5 (310) by 11%, and made the Σ3 (111) of Mo and W give way sooner too, but didn't change that of NiAl's Σ5 (310). A second code, our DFT code, with the unstretched cell's height and shear relaxed, gave seven r²SCAN strengths from 5% lower to 0.5% higher. ", "lab_check": "This sort passed its lab check, of the sign of a guest's effect in metals, but with no margin. By the median of two or three boundaries, r²SCAN had the right sign for 36 of 37 pairs of guest and metal that mechanical tests find embrittled, and for 4 of 6 that they find strengthened. Three of those six changes are within 2% of zero, and it wrongly has Th weaken Ir by about 30%. Two more pairs had too few values. Most of the measurements are loose, and the strengths' sizes are unchecked.", "the_clean_boundary": {"strain_percent_and_stress_GPa": {"r²SCAN": [[0.0, 0.1], [3.0, 9.8], [6.0, 17.8], [9.0, 23.9], [12.0, 27.4], [12.75, 15.8, "not fully relaxed"], [13.5, 19.1, "not fully relaxed"], [15.0, 14.6, "not fully relaxed"]], "PBEsol": [[0.0, 0.2], [3.0, 10.2], [6.0, 18.5], [9.0, 24.8], [12.0, 29.0], [13.5, 29.6], [14.25, 20.3, "not fully relaxed"], [15.0, 14.4, "not fully relaxed"]], "RPBE": [[0.0, -0.3], [3.0, 8.6], [6.0, 16.0], [9.0, 21.6], [12.0, 24.8], [12.75, 24.6], [13.5, 16.9, "not fully relaxed"], [15.0, 15.5, "not fully relaxed"]]}, "strength_GPa": {"r²SCAN": 27.4, "PBEsol": 29.6, "RPBE": 24.8}, "r²SCAN_at_the_highest_stress": {"mean_sideways_stress_GPa": 14.5, "shear_stress_on_the_plane_GPa": 0.0}, "r²SCAN_structures": {"most_stretched_bond": {"atoms": "Mo–Mo", "length_A": {"at_0_percent": 3.12, "at_the_highest_stress": 3.89}, "its_nearer_atom_from_a_boundary_A": 0.3}, "roomiest_hole": {"at_0_percent": {"radius_to_the_nearest_nucleus_A": 2.1, "that_atom's_first_distance_from_a_boundary_A": 1}, "at_the_highest_stress": {"radius_to_the_nearest_nucleus_A": 2.4, "that_atom's_first_distance_from_a_boundary_A": 0}, "at_15_percent_not_fully_relaxed": {"radius_to_the_nearest_nucleus_A": 2.8, "that_atom's_first_distance_from_a_boundary_A": 3}}, "largest_sideways_slip_between_neighbours_A": {"at_the_highest_stress": 0.2, "at_15_percent_not_fully_relaxed": 0.6}}}, "the_boundary_with_Re": {"strain_percent_and_stress_GPa": {"r²SCAN": [[0.0, 1.2], [3.0, 11.4], [6.0, 19.8], [9.0, 26.2], [12.0, 30.6], [13.5, 31.9], [14.25, 21.3, "not fully relaxed"], [15.0, 19.3, "not fully relaxed"]], "PBEsol": [[0.0, 1.0], [3.0, 11.6], [6.0, 20.2], [9.0, 27.0], [12.0, 31.7], [13.5, 33.2], [14.25, 33.5], [15.0, 22.0, "not fully relaxed"]], "RPBE": [[0.0, 0.8], [3.0, 10.1], [6.0, 17.9], [9.0, 23.8], [12.0, 27.7], [13.5, 28.8], [14.25, 18.9, "not fully relaxed"], [15.0, 16.5, "not fully relaxed"]]}, "strength_GPa": {"r²SCAN": 31.9, "PBEsol": 33.5, "RPBE": 28.8}, "r²SCAN_at_the_highest_stress": {"mean_sideways_stress_GPa": 17.2, "shear_stress_on_the_plane_GPa": 0.0}, "r²SCAN_structures": {"most_stretched_bond": {"atoms": "Mo–Mo", "length_A": {"at_0_percent": 3.11, "at_the_highest_stress": 4.1}, "its_nearer_atom_from_a_boundary_A": 0.2}, "roomiest_hole": {"at_0_percent": {"radius_to_the_nearest_nucleus_A": 2.1, "that_atom's_first_distance_from_a_boundary_A": 1}, "at_the_highest_stress": {"radius_to_the_nearest_nucleus_A": 2.4, "that_atom's_first_distance_from_a_boundary_A": 0}, "at_15_percent_not_fully_relaxed": {"radius_to_the_nearest_nucleus_A": 2.9, "that_atom's_first_distance_from_a_boundary_A": 0}}, "largest_sideways_slip_between_neighbours_A": {"at_the_highest_stress": 0.2, "at_15_percent_not_fully_relaxed": 0.2}}}, "result": {"strength_GPa": {"r²SCAN": 31.9, "PBEsol": 33.5, "RPBE": 28.8}, "change_from_the_clean_boundary_percent": {"r²SCAN": 16.8, "RPBE": 16.5}}, "structure": {"about": "The bicrystal at its highest stress, relaxed in r²SCAN, in Cartesian Å. Its boundaries began near 0.5 and 0.0 of its height.", "cell": [[4.462, 0.0, 0.0], [-2.231, 4.733, 0.0], [0.0, 0.0, 31.022]], "atoms": ["Mo 1.12 0.99 0.96", "Mo -1.11 3.07 1.69", "Mo 3.35 0.48 2.50", "Mo 1.12 2.56 3.34", "Mo 1.12 -0.03 4.18", "Mo 3.35 2.11 4.98", "Mo 1.12 4.24 5.77", "Mo 1.12 1.62 6.61", "Mo -1.11 3.75 7.42", "Mo 3.35 1.13 8.26", "Mo 1.12 3.27 9.05", "Mo 1.12 0.67 9.87", "Mo -1.11 2.82 10.69", "Mo 3.35 0.18 11.56", "Mo 1.12 2.33 12.35", "Mo -1.11 4.46 13.10", "Mo 3.35 1.90 13.98", "Mo 1.12 3.75 16.46", "Mo 3.35 1.67 17.20", "Mo -1.11 4.26 18.01", "Mo 1.12 2.17 18.85", "Mo 1.12 4.76 19.69", "Mo -1.11 2.62 20.49", "Mo 1.12 0.49 21.28", "Mo 1.12 3.11 22.12", "Mo 3.35 0.98 22.93", "Mo -1.11 3.60 23.77", "Mo 1.12 1.46 24.56", "Mo 1.12 4.06 25.38", "Mo 3.35 1.91 26.20", "Mo -1.11 4.56 27.07", "Mo 1.12 2.41 27.86", "Mo 3.35 0.28 28.61", "Mo -1.11 2.84 29.48", "Re 1.12 1.33 15.64", "Re 1.12 3.40 0.13"]}, "run_times": ["r²SCAN stresses of the perfect crystal, for its lattice, in VASP (1 atoms): 109 s on 16 vCPUs (AMD EPYC).", "PBEsol stresses of the perfect crystal, for its lattice, in VASP (1 atoms): 48 s on 16 vCPUs (AMD EPYC).", "RPBE stresses of the perfect crystal, for its lattice, in VASP (1 atoms): 51 s on 16 vCPUs (AMD EPYC).", "r²SCAN relaxation in VASP, 16 runs (36 atoms): 879 to 6,654 s each on 32 vCPUs (AMD EPYC, Intel Xeon).", "r²SCAN single point from other starting moments in VASP, 2 runs (36 atoms): 950 to 1,116 s each on 32 vCPUs (AMD EPYC, Intel Xeon).", "PBEsol relaxation in VASP, 16 runs (36 atoms): 639 to 2,624 s each on 32 vCPUs (AMD EPYC, Intel Xeon).", "RPBE relaxation in VASP, 16 runs (36 atoms): 559 to 2,592 s each on 32 vCPUs (AMD EPYC, Intel Xeon)."]}